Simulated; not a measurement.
{"formula": "Sc6AtO12", "space_group": "R-3", "property": "band gap", "method": {"name": "HSE06, without phonons or spin–orbit coupling, but for the values that name the coupling", "program": "dft", "known_error": "We have no test on such magnets, and in our tests on 44 magnetic insulators of 3d metals HSE06 missed the measured gap by 0.7 eV on average."}, "notes": ["Whether the gap is direct is judged in the zone of the magnetic cell, which is twice as large as the crystal's primitive cell and folds its bands.", "That is with the moments along c, and is only an estimate, since a magnet's band edges may be other states in the two methods.", "The remaining notes are on the crystal's structure and ground state.", "Nearly all the compounds of At from which the hull is built are copies of like elements' compounds, so a missing competing phase is likelier than usual.", "Spin–orbit coupling, left out unless a result names it, is strong in At. In our r²SCAN tests it raised four astatides' formation energies by 0.2 eV per At atom, lowered KAtF₄'s by as much, and narrowed the astatides' gaps by up to 0.9 eV.", "r²SCAN can choose the wrong magnetic order, or give one to a crystal that really has none."], "caution": "The crystal's structure or ground state is in some doubt; see the notes after the results.", "structure": {"cell": {"a": 9.42, "c": 8.805}, "sites": [["Sc", "18f", 0.0283, 0.2441, 0.6372], ["At", "3a", 0, 0, 0], ["O", "18f", 0.0226, 0.2139, 0.3929], ["O", "18f", 0.0215, 0.1971, 0.8774]], "relaxed_in": "r²SCAN", "starting_structure": "a guess, made by putting other elements into another crystal's structure, with its cell estimated from like compounds, by learned potentials and a fit to DFT's volumes"}, "values": {"band_gap_eV": 1.3, "gap_type": "indirect, but nearly direct", "least_direct_gap_eV": 1.32, "band_gap_with_spin_orbit_eV": 1.31, "sizes_of_the_largest_moments_within_atomic_spheres_μB": {"O": 0.13}}, "ground_state": {"method": "r²SCAN", "program": "dft", "energy_above_hull_meV_per_atom": 16, "band_gap_eV": 0.56, "band_gap_with_spin_orbit_eV": 0.57, "magnetic_order": "antiferromagnetic"}, "notes_on_the_results": {"notes": ["The gap with spin–orbit coupling is HSE06's, plus the 0.01 eV that the coupling adds to the gap in r²SCAN on this structure.", "The coupling changes the ground state's gap by at most a third, and on average narrows its direct gaps by under a third of the least one, so the bands are taken not to be inverted by it.", "The remaining notes are on the crystal's structure and ground state.", "Each spin is spread over several atoms or lies between them. The spin density's absolute value adds up to 1.06 μB per formula unit, and the moments within atomic spheres, without their signs, to 0.85. The state that counts as parallel spins has a net moment of 1.00 μB per formula unit.", "The ground state's band edges weren't searched for again with spin–orbit coupling, so its gap with that may be too wide."]}, "run_times": {"this_property": ["HSE06 single point with band energies (38 atoms, 3×3×3 k-mesh, bands at 5 k-points, spin-polarised): 14 min on 32 vCPUs (Intel Xeon)."]}}